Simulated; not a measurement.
{"series": "Wet etching by H₃O⁺ (hydrolysis), with 3 further water molecules: Si–H, with H or GeH₃ on the centre", "what_changes": "the number of GeH₃ groups on the centre", "about": "These values are gathered from the members' own records, and the series may have further members that aren't given here. A pair of members is compared in the methods that have both. The methods disagree on it if two put it in opposite orders, each by more than any stated margin, and it's otherwise too close to tell if one is within that margin. Signs are counted likewise. A percentage is null where the mean size is within the margin. Agreement between methods doesn't show that they're right.", "quantities": [{"quantity": "the free-energy barrier at 25 °C, in kJ/mol, as the largest rise from the separate reactants, their complex or an intermediate", "methods_and_checks": ["Each cluster is a free molecule, whose name gives the bond that breaks after a dash, or as atoms 1 and 2 of its SMILES, and one step's rate isn't a film's etch rate. The functionals' values are def2-TZVPD single points by PySCF 2.15.1, in SMD water unless another continuum is named, on B3LYP-D4's structures, which a learned potential proposed, and with B3LYP-D4's vibrations. Any CCSD(T) is Psi4 1.11's DLPNO, with MP2's correction to the basis limit and ωB97M-V's solvation. The separate reactants are the cluster alone, and the etchant with its waters, each at 1 mol/L but for water, which is pure. Every method's barrier is along the path whose top is the lowest found by ωB97M-V, though it may start from a minimum beside that path, and every method's highest free energy is on that same path, which needn't be the lowest by the other methods. These calculations missed their check against measurements. ωB97M-V's barriers are 13 kJ/mol (17%) off on average for molecules in water, and order 49 of 53 clearly different pairs rightly, but its differences are about as far off as the measured ones are large. Against films' etch rates it's 27 kJ/mol (30%) off for Si, Ge and their compounds, and 44 (54%) too low for metals' oxides. It orders only 24 of 35 clear pairs of films rightly, and wrongly makes nitride faster than silica in dilute HF, and Ge slower than Si in H₂O₂.", "H₃O⁺ has to stay beside the bond, and one of its own few waters attacks, so its barrier is probably higher than in a bath. ", "Water's own path also runs in such a bath, so a barrier above water's doesn't mean that this etchant slows the step."], "members": [{"member": "SiH₃–H", "note": "Direct.", "PBE0-D3(BJ)": 124.2, "r²SCAN-D4": 116.9, "LC-ωPBE-D3(BJ)": 131.9, "CCSD(T)": 137.9, "ωB97M-V in C-PCM": 128.6}, {"member": "SiH₂(GeH₃)–H", "note": "Direct.", "PBE0-D3(BJ)": 126.0, "r²SCAN-D4": 118.9, "LC-ωPBE-D3(BJ)": 133.5, "CCSD(T)": 141.7, "ωB97M-V in C-PCM": 131.3}, {"member": "SiH(GeH₃)₂–H", "note": "Direct.", "PBE0-D3(BJ)": 129.0, "r²SCAN-D4": 124.5, "LC-ωPBE-D3(BJ)": 134.2, "ωB97M-V in C-PCM": 151.7}, {"member": "Si(GeH₃)₃–H", "note": "Direct.", "PBE0-D3(BJ)": 134.5, "r²SCAN-D4": 130.5, "LC-ωPBE-D3(BJ)": 140.1, "ωB97M-V in C-PCM": 158.6}]}, {"quantity": "the path's highest free energy above the separate reactants at 25 °C, in kJ/mol", "methods_and_checks": ["Each cluster is a free molecule, whose name gives the bond that breaks after a dash, or as atoms 1 and 2 of its SMILES, and one step's rate isn't a film's etch rate. The functionals' values are def2-TZVPD single points by PySCF 2.15.1, in SMD water unless another continuum is named, on B3LYP-D4's structures, which a learned potential proposed, and with B3LYP-D4's vibrations. Any CCSD(T) is Psi4 1.11's DLPNO, with MP2's correction to the basis limit and ωB97M-V's solvation. The separate reactants are the cluster alone, and the etchant with its waters, each at 1 mol/L but for water, which is pure. Every method's barrier is along the path whose top is the lowest found by ωB97M-V, though it may start from a minimum beside that path, and every method's highest free energy is on that same path, which needn't be the lowest by the other methods. These calculations missed their check against measurements. ωB97M-V's barriers are 13 kJ/mol (17%) off on average for molecules in water, and order 49 of 53 clearly different pairs rightly, but its differences are about as far off as the measured ones are large. Against films' etch rates it's 27 kJ/mol (30%) off for Si, Ge and their compounds, and 44 (54%) too low for metals' oxides. It orders only 24 of 35 clear pairs of films rightly, and wrongly makes nitride faster than silica in dilute HF, and Ge slower than Si in H₂O₂.", "H₃O⁺ has to stay beside the bond, and one of its own few waters attacks, so its barrier is probably higher than in a bath. ", "Water's own path also runs in such a bath, so a barrier above water's doesn't mean that this etchant slows the step."], "members": [{"member": "SiH₃–H", "PBE0-D3(BJ)": 124.2, "r²SCAN-D4": 116.9, "LC-ωPBE-D3(BJ)": 131.9, "CCSD(T)": 137.9, "ωB97M-V in C-PCM": 128.6}, {"member": "SiH₂(GeH₃)–H", "PBE0-D3(BJ)": 126.0, "r²SCAN-D4": 118.9, "LC-ωPBE-D3(BJ)": 133.5, "CCSD(T)": 141.7, "ωB97M-V in C-PCM": 131.3}, {"member": "SiH(GeH₃)₂–H", "PBE0-D3(BJ)": 129.0, "r²SCAN-D4": 124.5, "LC-ωPBE-D3(BJ)": 134.2, "ωB97M-V in C-PCM": 151.7}, {"member": "Si(GeH₃)₃–H", "PBE0-D3(BJ)": 134.5, "r²SCAN-D4": 130.5, "LC-ωPBE-D3(BJ)": 140.1, "ωB97M-V in C-PCM": 158.6}]}]}